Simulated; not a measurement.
{"formula": "ScPd2Ge3", "space_group": "I4/mmm", "property": "Bader charges", "method": {"name": "r²SCAN, with Bader's analysis of the density", "program": "our DFT code", "known_error": "In our tests on over 100 crystals, our DFT code's and VASP's mean charges of an element differed by 0.01 e in the median, and by about 0.3 e at most, in perchlorates, where our DFT code's match a calculation with all the electrons."}, "notes": ["Sites are numbered by element in the order of the structure's list, and are given only where an element's atoms differ by 0.05 e or more.", "A Bader charge is not an oxidation state: in a salt it's usually smaller, and in an alloy it also counts how the atoms share the space.", "Our own script averages the atoms' charges, and gives any maximum of the density on a bond between two like atoms of a non-metal or metalloid to those atoms.", "Electrons between the atoms, as in an electride, count as an atom's unless the density has a maximum there."], "values": {"mean_charges_e": {"Sc": 1.63, "Pd": -0.78, "Ge": -0.02}, "charges_of_unlike_sites_e": {"Pd1": -0.59, "Pd2": -0.98, "Ge1": -0.22, "Ge2": 0.08}, "mean_basin_volumes_Å3": {"Sc": 12.5, "Pd": 19.8, "Ge": 18.1}}, "structure": {"cell": {"a": 4.027, "c": 26.193}, "sites": [["Sc", "4e", 0, 0, 0.155], ["Pd", "4d", 0, 0.5, 0.25], ["Pd", "4e", 0, 0, 0.399], ["Ge", "4e", 0, 0, 0.3081], ["Ge", "8g", 0, 0.5, 0.0474]], "relaxed_in": "r²SCAN", "starting_structure": "a guess, made by putting other elements into a structure that a learned potential had relaxed, and scaling its cell"}, "ground_state": {"method": "r²SCAN", "program": "our DFT code", "energy_above_hull_meV_per_atom": 128, "magnetic_order": "none"}, "run_times": {"this_property": ["Our DFT code, r²SCAN single point with Bader charges (12 atoms, 400 k-points): 29 s on 4 vCPUs (AMD EPYC)."]}}